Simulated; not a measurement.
{"formula": "Fr2PbCl6", "space_group": "Fm-3m", "property": "orbital make-up of the electronic states", "method": {"name": "r²SCAN+rVV10, with Löwdin's projections of the states", "program": "our DFT code", "known_error": "In our tests on 61 crystals, our DFT code and VASP agreed within 0.05 eV on a centre and 1 point on a share nine times in ten, but another choice of orbitals often changes a share by 10 to 60% of itself, and typically moves a centre by 0.1 eV, or by 0.3 for an early metal's d and 0.7 for a metal's p."}, "notes": ["Our DFT code projects the states on free atoms' orbitals, made orthogonal by Löwdin's method, and our own script averages over energy, so counts and shares are approximate.", "A shell's centre is the mean energy of the middle 80% of its filled states, over all its element's atoms, and its marks are the means around their 10% and 90% points. Its count includes its share of the bonds, so a formally empty shell has one too.", "Energies are from the valence-band top, and states are counted down to −17 eV. A shell may have gaps between its marks, so its centre is a mean and needn't be a level. Weight in a distant band can pull a mark far out, and the centre too.", "The shares of the highest filled and the lowest empty state are means over any states that are degenerate with them. Those within 0.3 eV can differ, since a flatter band nearby can outweigh that state.", "The rest of the states lies in shells that aren't named, such as most elements' outer s, or in no orbital, as between the atoms. Most metals' empty p shells aren't projected on, so their neighbours' counts and shares take in part of that weight.", "These states are calculated without spin–orbit coupling, which would split Pb 6p.", "The remaining notes are on the crystal's structure and ground state.", "Nearly all the compounds of Fr from which the hull is built are copies of like elements' compounds, so a missing competing phase is likelier than usual.", "The gap of a halide in r²SCAN+rVV10 is typically 25 to 35% too narrow, by our tests."], "structure": {"cell": {"a": 10.496}, "sites": [["Fr", "8c", 0.25, 0.25, 0.25], ["Pb", "4a", 0, 0, 0], ["Cl", "24e", 0.2426, 0, 0]], "relaxed_in": "r²SCAN+rVV10", "starting_structure": "a guess, made by putting other elements into another crystal's structure, with its cell estimated from like compounds, by learned potentials and a fit to DFT's volumes"}, "values": {"filled_shells": {"Pb 6s": {"electrons_per_atom": 1.3, "centre_eV": -7.46, "lower_mark_eV": -14.1, "upper_mark_eV": -6.6}, "Pb 6p": {"electrons_per_atom": 1.7, "centre_eV": null, "lower_mark_eV": null, "upper_mark_eV": -2.4}, "Cl 3p": {"electrons_per_atom": 5.5, "centre_eV": -0.91, "lower_mark_eV": -2.9, "upper_mark_eV": -0.2}}, "shares_within_0.3_eV_of_the_valence_band_top_percent": {"Cl 3p": 98, "the rest": 2}, "shares_within_0.3_eV_of_the_conduction_band_bottom_percent": {"Cl 3p": 61, "Pb 6s": 32, "the rest": 7}, "shares_of_the_highest_filled_state_percent": {"Cl 3p": 100}, "shares_of_the_lowest_empty_state_percent": {"Cl 3p": 59, "Pb 6s": 32, "the rest": 9}}, "ground_state": {"method": "r²SCAN+rVV10", "program": "our DFT code", "energy_above_hull_meV_per_atom": 0, "magnetic_order": "none"}, "notes_on_the_results": {"notes": ["Part of Pb 6p lies far down, among the s bands, which pull its lower mark down to −13.5 eV, and can pull its centre too, which comes out at −5.97 eV, so neither is given as a value."]}, "run_times": {"this_property": ["Our DFT code, r²SCAN+rVV10 single point with density of states (9 atoms, 4×4×4 k-mesh, 9×9×9 k-mesh for the density of states): 13 s on 16 vCPUs (Intel Xeon)."]}}